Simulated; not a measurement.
{"formula": "Na2SiSe4", "space_group": "C2/m", "property": "orbital make-up of the electronic states", "method": {"name": "r²SCAN+rVV10, with Löwdin's projections of the states", "program": "our DFT code", "known_error": "In our tests on 61 crystals, our DFT code and VASP agreed within 0.05 eV on a centre and 1 point on a share nine times in ten, but another choice of orbitals often changes a share by 10 to 60% of itself, and typically moves a centre by 0.1 eV, or by 0.3 for an early metal's d and 0.7 for a metal's p."}, "notes": ["Our DFT code projects the states on free atoms' orbitals, made orthogonal by Löwdin's method, and our own script averages over energy, so counts and shares are approximate.", "A shell's centre is the mean energy of the middle 80% of its filled states, over all its element's atoms, and its marks are the means around their 10% and 90% points. Its count includes its share of the bonds, so a formally empty shell has one too.", "Energies are from the valence-band top, and states are counted down to −17 eV. A shell may have gaps between its marks, so its centre is a mean and needn't be a level. Weight in a distant band can pull a mark far out, and the centre too.", "The shares of the highest filled and the lowest empty state are means over any states that are degenerate with them. Those within 0.3 eV can differ, since a flatter band nearby can outweigh that state.", "The rest of the states lies in shells that aren't named, such as most elements' outer s, or in no orbital, as between the atoms. Most metals' empty p shells aren't projected on, so their neighbours' counts and shares take in part of that weight.", "These states are calculated without spin–orbit coupling, which would split Se 4p.", "The remaining notes are on the crystal's structure and ground state.", "The gap in r²SCAN+rVV10 is typically 20 to 30% too narrow, by our tests."], "values": {"filled_shells": {"Si 3p": {"electrons_per_atom": 2.3, "centre_eV": null, "lower_mark_eV": null, "upper_mark_eV": -2.4}, "Se 4p": {"electrons_per_atom": 4.6, "centre_eV": -2.37, "lower_mark_eV": -5.5, "upper_mark_eV": -0.6}}, "shares_within_0.3_eV_of_the_valence_band_top_percent": {"Se 4p": 97, "the rest": 3}, "shares_within_0.3_eV_of_the_conduction_band_bottom_percent": {"Se 4p": 77, "Si 3p": 2, "the rest": 21}, "shares_of_the_highest_filled_state_percent": {"Se 4p": 99, "the rest": 1}, "shares_of_the_lowest_empty_state_percent": {"Se 4p": 74, "Si 3p": 2, "the rest": 24}}, "structure": {"cell": {"a": 12.907, "b": 7.238, "c": 9.018, "beta": 119.25}, "sites": [["Na", "4i", 0.1149, 0, 0.3622], ["Na", "4i", 0.3599, 0, 0.2104], ["Si", "4i", 0.3293, 0, 0.7647], ["Se", "4i", 0.1424, 0, 0.7048], ["Se", "4i", 0.3834, 0, 0.5684], ["Se", "8j", 0.1064, 0.248, 0.0563]], "relaxed_in": "r²SCAN+rVV10", "starting_structure": "a guess, made by putting other elements into another crystal's structure, and relaxing or resizing it with learned potentials"}, "ground_state": {"method": "r²SCAN+rVV10", "program": "our DFT code", "energy_above_hull_meV_per_atom": 68, "magnetic_order": "none"}, "notes_on_the_results": {"notes": ["Part of Si 3p lies far down, among the s bands, which pull its lower mark down to −12.9 eV, and can pull its centre too, which comes out at −6.15 eV, so neither is given as a value."]}, "run_times": {"this_property": ["Our DFT code, r²SCAN+rVV10 single point with density of states (14 atoms, 5×5×5 k-mesh, 10×10×10 k-mesh for the density of states): 49 s on 16 vCPUs (Intel Xeon)."]}}